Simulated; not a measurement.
{"formula": "Cs2Li2SiSe4", "space_group": "P-1", "property": "Bader charges", "method": {"name": "r²SCAN+rVV10, with Bader's analysis of the density", "program": "our DFT code", "known_error": "In our tests on over 100 crystals, our DFT code's and VASP's mean charges of an element differed by 0.01 e in the median, and by about 0.3 e at most, in perchlorates, where our DFT code's match a calculation with all the electrons."}, "notes": ["Sites are numbered by element in the order of the structure's list, and are given only where an element's atoms differ by 0.05 e or more.", "A Bader charge is not an oxidation state: in a salt it's usually smaller, and in an alloy it also counts how the atoms share the space.", "Our own script averages the atoms' charges, and gives any maximum of the density on a bond between two like atoms of a non-metal or metalloid to those atoms.", "The remaining notes are on the crystal's structure and ground state.", "The gap in r²SCAN+rVV10 is typically 20 to 30% too narrow, by our tests."], "structure": {"cell": {"a": 7.068, "b": 7.084, "c": 10.889, "alpha": 75.33, "beta": 87.55, "gamma": 86.86}, "sites": [["Cs", "2i", 0.15, 0.4791, 0.2715], ["Cs", "2i", 0.2965, 0.2334, 0.9386], ["Li", "2i", 0.1916, 0.9287, 0.458], ["Li", "2i", 0.4425, 0.2742, 0.5852], ["Si", "2i", 0.3208, 0.8611, 0.733], ["Se", "2i", 0.131, 0.1199, 0.6226], ["Se", "2i", 0.1987, 0.7344, 0.9269], ["Se", "2i", 0.3447, 0.6301, 0.6152], ["Se", "2i", 0.3927, 0.0091, 0.2584]], "relaxed_in": "r²SCAN+rVV10", "starting_structure": "a guess, made by putting other elements into another crystal's structure, and relaxing or resizing it with learned potentials"}, "values": {"mean_charges_e": {"Cs": 0.8, "Li": 0.88, "Si": 2.22, "Se": -1.39}, "charges_of_unlike_sites_e": {"Se1": -1.43, "Se2": -1.31, "Se3": -1.44, "Se4": -1.39}, "mean_basin_volumes_Å3": {"Cs": 39.0, "Li": 3.7, "Si": 8.4, "Se": 42.2}}, "ground_state": {"method": "r²SCAN+rVV10", "program": "our DFT code", "energy_above_hull_meV_per_atom": 0, "magnetic_order": "none"}, "run_times": {"this_property": ["Our DFT code, r²SCAN+rVV10 single point with Bader charges (18 atoms, 90 k-points): 32 s on 16 vCPUs (Intel Xeon)."]}}